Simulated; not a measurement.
{"title": "Diffusion of In through NiSi₂, as an interstitial", "series": ["Guests in NiSi₂, between the sites", "In in silicides, between the sites"], "method": "Plane-wave PAW DFT in our DFT code, in a neutral periodic cell of the ideal crystal, of fixed size, at 0 K, with no zero-point energy or spin–orbit coupling. The learned potential PET-MAD-S 1.6 proposed starting structures, and gives none of the values. r²SCAN relaxed them with quicker settings: a 2×2×2 k-mesh, a smearing of 0.2 eV, coarser grids, larger cores for a host's late metals, and plane waves that fade out around 390 eV. r²SCAN's energies are single points at those structures, on a 5×5×5 mesh (interpolated from a coarser one) with that cutoff at 510 eV and a search for lower electronic and magnetic states, and are extrapolated from a smearing of 0.1 eV to none. PBEsol, RPBE and optB86b-vdW gave single points on the coarse mesh, with spin only where r²SCAN has moments and with those structures stretched to each one's own lattice, and take r²SCAN's correction for the mesh.", "search": "The potential found 12 forms and tried 77 paths between them. r²SCAN then made 22 relaxations, screened the saddles that could matter by single points, and made 17 climbing-image elastic bands, from bent starts. No saddle's vibrations were calculated. The search lets the guest push out a host atom that stays near, but adds no other defect to the ideal crystal. This is diffusion through the perfect lattice, while in a real film grain boundaries are often much faster.", "definitions": "The migration barrier is the highest saddle of the lowest path found on which the guest can travel without end, over the defect's lowest form. The highest saddle over the guest's own element is the solution energy plus the barrier. The guest comes from body-centred tetragonal In. A relaxation volume is by how much the defect would swell a free crystal, and directions are on the conventional cell's three axes.", "known_errors": "Interstitials' barriers in compounds haven't been checked against measurements. In tests, a final mesh 1.6 times as dense moved 9 barriers by 0.01 eV on average (0.4% of their size, and 0.03 eV at most), and 21 vacancies' formation energies by 0.03 eV on average (1.4% of their size, and 0.13 eV at most). Cells of twice the size moved 14 barriers by 0.09 eV on average (3.0% of their size, and 0.39 eV at most), and 12 vacancies' formation energies by 0.07 eV on average (2.3% of their size, and 0.29 eV at most). VASP in our DFT code's place moved 7 barriers by 0.01 eV on average (0.3% of their size, and 0.02 eV at most), and 4 vacancies' formation energies by 0.01 eV on average (0.3% of their size, and 0.02 eV at most). The search can miss a lower path or form. Of 53 routes that a test searched again, twice as hard and with other potentials, 4 ended with a saddle or a resting form over 0.1 eV lower, and 2 with one that much higher, by up to 23% of the barrier. ", "host": {"name": "NiSi₂", "structure": "fluorite", "space_group": "Fm-3m (225)", "r²SCAN lattice constants, Å": [5.386, 5.386, 5.386], "r²SCAN bulk modulus, GPa": 161, "supercell": "192 sites, at least 15.23 Å from their images", "formation energy, eV per atom": {"r²SCAN": -0.35, "PBEsol": -0.45, "RPBE": -0.31, "optB86b-vdW": -0.33}, "r²SCAN mean Bader charges, e": {"Ni": -0.97, "Si": 0.49}, "r²SCAN chemical potentials, in eV from the pure elements'": {"Ni-rich (where Si vacancies cost nothing)": {"Ni": -0.71, "Si": -0.17}, "Si-rich": {"Ni": -1.05, "Si": 0.0}}}, "values": {"migration barrier, eV": {"r²SCAN": 2.29, "PBEsol": 2.08, "RPBE": 1.85, "optB86b-vdW": 1.9}, "solution energy, eV": {"r²SCAN": 5.32, "PBEsol": 4.72, "RPBE": 4.54, "optB86b-vdW": 4.63}, "highest saddle over the guest's own element, eV": {"r²SCAN": 7.62, "PBEsol": 6.8, "RPBE": 6.38, "optB86b-vdW": 6.53}, "directions": "That barrier is for travel in all three dimensions.", "agreement": "r²SCAN, PBEsol, RPBE and optB86b-vdW put the migration barrier from 1.85 to 2.29 eV, a spread of 19% of r²SCAN's value."}, "rates": {"about": "Each is log₁₀ of a rate in s⁻¹, as ν exp(−E/kT) with that functional's energy. ν is 3.3 THz, the frequency in a sine-shaped well of the limiting hop's r²SCAN height, length and mass. That leaves out the entropy and the number of equivalent hops, which can add two or more decades, and an error of 0.1 eV is 0.75 decades at 400 °C.", "one interstitial's passages over the highest saddle": {"100 °C": {"r²SCAN": -18.5, "PBEsol": -15.5, "RPBE": -12.4, "optB86b-vdW": -13.1}, "400 °C": {"r²SCAN": -4.7, "PBEsol": -3.0, "RPBE": -1.3, "optB86b-vdW": -1.7}, "800 °C": {"r²SCAN": 1.8, "PBEsol": 2.8, "RPBE": 3.9, "optB86b-vdW": 3.6}}}, "the lowest form, in r²SCAN": {"form": "The guest is on a site of Si, 0.14 Å from its centre. An atom of Si (3.7 Å from the guest) lies off the sites, 2.22 Å from an atom of Si.", "guest's nearest atoms' distances, Å": {"Ni": [2.52, 2.52, 2.52, 2.52], "Si": [2.73, 2.73, 2.73, 2.79, 2.79, 2.83]}, "guest's Bader charge, e": 0.59, "guest's Bader volume, Å³": 16.0, "guest's moment, μB": 0.0, "relaxation volume, Å³": 27.9, "atoms around the guest (x y z from it, Å)": "Ni 1.55 1.55 -1.23; Ni -1.57 -1.57 -1.19; Ni -1.45 1.38 1.54; Ni 1.38 -1.45 1.54; Si -0.43 -0.43 -2.66; Si 2.73 -0.01 0.14; Si -0.01 2.73 0.14; Si -0.05 -2.79 0.16; Si -2.79 -0.05 0.16; Si -0.03 -0.03 2.83"}, "the highest saddle, in r²SCAN": {"on a hop in which": "an atom of Si moves 2.25 Å, the guest moves 2.07 Å and an atom of Ni moves 2.04 Å", "guest's nearest atoms' distances, Å": {"Ni": [2.41, 2.79, 2.79, 3.03], "Si": [2.52, 2.52, 2.58, 2.67, 3.04]}, "guest's Bader charge, e": 0.54, "guest's Bader volume, Å³": 16.6, "guest's moment, μB": 0.0, "relaxation volume, Å³": 34.5, "atoms around the guest (x y z from it, Å)": "Ni 2.23 -0.64 -0.64; Si -0.60 -2.38 0.60; Si -0.60 0.60 -2.38; Si -1.42 1.52 1.52; Si 2.37 0.87 0.87; Ni -1.86 -0.84 1.91; Ni -1.86 1.91 -0.84; Ni 0.85 2.05 2.05; Si -0.52 -2.12 -2.12; Si -3.31 0.48 0.48; Si 2.32 -2.37 0.65; Si 2.32 0.65 -2.37; Si -0.42 0.48 3.39; Si -0.42 3.39 0.48"}, "path": {"about": "Energies here are r²SCAN's with the quicker settings, over form A, which is the lowest with the final ones. These hops can be repeated without end, and each round advances the guest by 2.69 Å along [1 0 0] on average.", "forms": {"A": {"energy, eV": 0.0, "form": "The guest is on a site of Si, 0.14 Å from its centre. An atom of Si (3.7 Å from the guest) lies off the sites, 2.22 Å from an atom of Si."}, "B": {"energy, eV": 0.22, "form": "The guest is on a site of Si, 0.01 Å from its centre. An atom of Si (2.9 Å from the guest) lies off the sites, 2.22 Å from an atom of Si."}, "C": {"energy, eV": 0.12, "form": "The guest is on a site of Si, 0.04 Å from its centre. An atom of Si (4.4 Å from the guest) lies off the sites, 2.28 Å from an atom of Si."}, "D": {"energy, eV": 0.25, "form": "The guest is on a site of Si, 0.09 Å from its centre. An atom of Si (2.7 Å from the guest) lies off the sites, 2.22 Å from an atom of Si."}, "E": {"energy, eV": 1.29, "form": "The guest is on a site of Ni, 0.3 Å from its centre. An atom of Ni (2.5 Å from the guest) lies off the sites, 2.3 Å from an atom of Si."}}, "hops": [{"from": "B", "to": "C", "in which": "an atom of Si moves 2.1 Å and an atom of Si moves 2.09 Å", "top, eV": 0.63}, {"from": "C", "to": "B", "in which": "an atom of Si moves 2.1 Å and an atom of Si moves 2.09 Å", "top, eV": 0.63}, {"from": "B", "to": "D", "in which": "an atom of Si moves 0.55 Å", "top, eV": 0.26}, {"from": "D", "to": "E", "in which": "an atom of Si moves 2.25 Å, the guest moves 2.07 Å and an atom of Ni moves 2.04 Å", "top, eV": 2.29}, {"from": "E", "to": "D", "in which": "an atom of Si moves 2.25 Å, the guest moves 2.07 Å and an atom of Ni moves 2.04 Å", "top, eV": 2.29}, {"from": "D", "to": "B", "in which": "an atom of Si moves 0.55 Å", "top, eV": 0.26}]}, "run_times": ["r²SCAN relaxation of the perfect supercell, in our DFT code (192 atoms): 103 s on 16 vCPUs (AMD EPYC).", "r²SCAN single points at the full cutoff, on the fine mesh with a search for lower electronic states, and on the coarse mesh, in our DFT code, 4 runs (192 to 193 atoms): 65 to 79 s each on one H100.", "single points in PBEsol, RPBE, optB86b-vdW, in our DFT code, 2 runs (192 to 193 atoms): 13 to 29 s each on one H100.", "relaxations of a reference crystal or molecule in each functional, in our DFT code, 8 runs (1 to 8 atoms): 6 to 19 s each on 8 vCPUs (AMD EPYC).", "a search for forms and paths with the learned potential PET-MAD-S 1.6, which only proposes structures, 2 runs (193 atoms): 3,135 to 4,490 s each on 16 vCPUs (AMD EPYC).", "a stretch of the search for the lowest path, which is many r²SCAN relaxations and elastic bands, in our DFT code (193 atoms): 650 s on one H100."]}